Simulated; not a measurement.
{"material": "Cmc2₁ Y₃GaO₆(110) on I4/mmm Bi₂O₂Te(112)", "family": "junctions of semiconductors and insulators", "design": {"substrate": "Bi2O2Te", "film": "Y3GaO6", "fit": 1}, "method": "One abrupt interface between two stoichiometric slabs in vacuum, at 0 K, with the film strained to the substrate. Indices are on the axes of each space group's standard setting. Each crystal was relaxed beforehand in r²SCAN+rVV10 in VASP. The learned potential PET-MAD ranked its faces and endings, and with D3 chose the arrangement, and but for magnetic metals and some other magnets set the film's thinning and inner displacements and each slab's far face, which DFT holds as they are. r²SCAN+rVV10 in our DFT code (PAW, 480 eV, dipole correction) relaxed up to 6 Å on each side of the interface, and the same atoms of each slab alone, for up to three pairs of endings. The values are those of the pair with the highest work of separation less the cost of its two cuts, which is the potential's less what the bare slabs gain in DFT. Band edges are those of the unstrained bulk crystals in HSE06, plus any spin–orbit shift, lined up by the atoms' potentials in each slab's middle, and followed to the interface along any field there. The spin–orbit shifts of Bi₂O₂Te are HSE06's own, on that build. They're how far the whole zone's edges move, against the mean potential, when the coupling is turned on. The spin–orbit shifts of Y₃GaO₆ are from r²SCAN in VASP.", "check_against_measurements": {"summary": "The valence offsets were compared with published measurements on 103 pairs, whatever face was measured, and the conduction offsets on 40, many of them derived from measured gaps. They were 0.91 and 0.93 eV off (root mean square). Half of the valence offsets were within 0.38 eV, but 19 missed by over 1 eV, and the worst by 3.9 eV. Sorted afterwards, those with a face that is said to be made neutral by a partly filled plane, or with a warning of a field, did no better than predicting no change, and those with a gap of over 6 eV were about 1.2 eV off. The work and the dipole are unchecked. About a fifth of the library was added after this comparison: most of its magnets, ordered alloys and semimetals, every crystal of over 24 atoms, and those with Pr, Nd or a noble gas.", "properties": {"valence offset": {"bar": "missed, with a mean error in a change of 0.92 eV, against a bar of 0.35 and 1.76 for predicting no change", "least_change_taken_as_resolved": "0.95 eV"}, "conduction offset": {"bar": "missed, with a mean error in a change of 0.70 eV, against a bar of 0.35 and 1.42 for predicting no change", "least_change_taken_as_resolved": "0.95 eV"}}}, "known_limit": "Our DFT code often warns that a k-mesh, which is shifted off Γ, lacks the crystal's symmetry. For 107 bulk crystals with that warning, the HSE06 gaps were within 0.1 eV of VASP's. Its effect on the slabs is untested.", "warnings": ["Nothing tests how far the two crystals would react in time, or whether this interface could be grown. Other faces, endings or oxygen contents can give very different values."], "caution": "Some of these results are doubtful; see the notes after them.", "substrate": {"formula": "Bi2O2Te", "space_group": "I4/mmm", "lattice_lengths_A": [3.98, 3.98, 12.696], "face": "(112)", "cells_in_the_ending": 1, "outer_planes_before_relaxing": "Bi, O₂Te at 0.8 Å, Bi at 1.6 Å, Bi at 2.6 Å", "on_the_relaxed_bare_face": "each element's outermost atom lies at a depth of 0.0 Å for Bi, 0.3 Å for Te and 0.5 Å for O", "hse06_gap_eV": 0.1, "r2scan_rvv10_gap_without_spin_orbit_coupling_eV": 0.18, "spin_orbit_coupling_included": true, "bare_ionisation_energy_eV": 4.63, "bare_electron_affinity_eV": 4.53}, "film": {"formula": "Y3GaO6", "space_group": "Cmc2_1", "lattice_lengths_A": [8.82, 11.061, 5.396], "face": "(110)", "cells_in_the_ending": 1, "outer_planes_before_relaxing": "O, YO at 0.4 Å, GaO at 1.1 Å, YO at 1.9 Å", "on_the_relaxed_bare_face": "each element's outermost atom lies at a depth of 0.0 Å for O, 0.3 Å for Y and 0.8 Å for Ga", "note": "The lattice lengths are the unstrained crystal's, and the bare levels the strained film's.", "hse06_gap_eV": 5.43, "r2scan_rvv10_gap_without_spin_orbit_coupling_eV": 4.34, "spin_orbit_coupling_included": true, "bare_ionisation_energy_eV": 6.49, "bare_electron_affinity_eV": 1.05}, "fit": "1 cell of Y₃GaO₆(110) on 1 of Bi₂O₂Te(112), with [001] along [1-10], in 39.1 Å² and 105 atoms; the film is strained by +4.3% and −1.8% in the plane and −0.5% along its normal", "values": {"valence_offset_eV": -2.58, "conduction_offset_eV": 2.76, "work_of_separation_J_per_m2": 1.07, "shortest_distance_across_A": 2.26, "interface_dipole_eV": -0.74, "alignment": "straddling (type I), with the lower conduction edge in Bi₂O₂Te and the higher valence edge in Bi₂O₂Te"}, "standard_errors": {}, "definitions": {"valence_offset_eV": "The film's valence edge less the substrate's.", "conduction_offset_eV": "The film's conduction edge less the substrate's.", "work_of_separation_J_per_m2": "The energy to part the interface into two relaxed slabs, with the film still strained.", "shortest_distance_across_A": "The shortest distance between an atom of the substrate and one of the film.", "interface_dipole_eV": "How far joining raises the film's levels against the substrate's, from where a common vacuum level puts them."}, "search": ["the learned potential PET-MAD, with D3's dispersion, relaxed 32 placings, and has a work of separation of 1.16 J/m² for this one", "Bi₂O₂Te ends, before relaxing and in one cell of its face, in Bi, O₂Te at 0.8 Å, Bi at 1.6 Å, Bi at 2.6 Å", "Y₃GaO₆ ends, before relaxing and in one cell of its face, in O, YO at 0.4 Å, GaO at 1.1 Å, YO at 1.9 Å"], "other_endings": [], "bonding": "shortest distance across 2.26 Å (O–Bi, the film's atom first); contacts within 1.17 times their covalent radii and 0.7 Å of both atoms' shortest: O–Bi 2.6 per nm² at 2.26 Å, Y–O 2.6 per nm² at 2.39 Å", "structure": {"cell_A": [[5.628, 0.0, 0.0], [0.0, 6.944, 0.0], [0.0, 0.0, 56.0]], "symbols": "Bi O O Te Bi Bi O O Te Bi Bi O O Te Bi Bi O O Te Bi Bi O O Te Bi Bi O O Te Bi Bi O O Te Bi Bi O O Te Bi Bi O O Te Bi O Y O Ga O Y O O Y O O Y O O Y O Ga O Y O O Y O Ga O Y O O Y O O Y O O Y O Ga O Y O O Y O Ga O Y O O Y O O Y O O Y O Ga O Y O", "substrate_atoms": 45, "positions_from_the_learned_potential_A": [[2.81, 0.49, 6.64], [4.14, 5.73, 7.07], [1.48, 5.73, 7.07], [5.62, 2.13, 6.89], [2.81, 4.11, 7.77], [5.63, 6.27, 8.6], [1.43, 4.5, 9.53], [4.2, 4.5, 9.53], [2.81, 1.05, 9.52], [5.63, 2.87, 10.26], [2.81, 5.06, 11.31], [4.22, 3.37, 12.09], [1.41, 3.37, 12.09], [0.0, 6.84, 12.09], [2.81, 1.68, 12.88], [0.0, 3.92, 13.88], [1.41, 2.23, 14.67], [4.22, 2.23, 14.67], [2.81, 5.7, 14.67], [5.63, 0.54, 15.45], [2.81, 2.78, 16.45], [4.22, 1.09, 17.24], [1.41, 1.09, 17.24], [0.0, 4.56, 17.24], [2.81, 6.34, 18.03], [0.0, 1.64, 19.02], [1.41, 6.89, 19.81], [4.22, 6.89, 19.81], [2.81, 3.42, 19.81], [5.63, 5.2, 20.6], [2.81, 0.5, 21.6], [4.22, 5.75, 22.38], [1.41, 5.75, 22.38], [0.0, 2.28, 22.38], [2.81, 4.07, 23.12], [5.59, 6.32, 24.19], [1.38, 4.59, 24.96], [4.19, 4.62, 24.96], [2.83, 1.11, 24.88], [5.57, 2.99, 25.9], [2.72, 5.14, 26.66], [4.14, 3.52, 27.55], [1.44, 3.45, 27.53], [0.07, 6.86, 27.57], [2.73, 1.71, 27.94], [0.72, 3.79, 49.36], [1.53, 5.77, 49.06], [0.61, 0.73, 49.1], [1.47, 2.28, 48.6], [3.28, 2.17, 48.3], [4.57, 3.9, 47.73], [3.26, 5.78, 47.82], [0.39, 5.59, 47.26], [4.76, 0.53, 47.17], [0.48, 2.44, 46.94], [3.36, 3.75, 45.82], [1.98, 5.71, 45.66], [3.25, 0.61, 45.45], [0.43, 0.37, 45.15], [1.71, 2.17, 45.06], [0.61, 4.17, 44.44], [4.4, 3.97, 44.29], [3.35, 5.4, 43.68], [4.55, 0.39, 43.56], [3.66, 2.64, 43.21], [0.84, 2.04, 42.71], [1.73, 4.29, 42.35], [0.54, 6.22, 42.23], [1.58, 0.72, 41.62], [3.43, 0.51, 41.47], [4.55, 2.51, 40.91], [3.26, 4.32, 40.75], [0.45, 4.04, 40.52], [4.81, 5.92, 40.22], [0.56, 0.96, 40.06], [3.38, 2.18, 38.99], [2.0, 4.16, 38.83], [3.27, 6.04, 38.53], [0.44, 5.76, 38.3], [1.74, 0.63, 38.14], [0.62, 2.63, 37.58], [4.4, 2.42, 37.43], [3.35, 3.86, 36.82], [4.55, 5.79, 36.7], [3.66, 1.1, 36.34], [0.84, 0.49, 35.85], [1.73, 2.75, 35.49], [0.54, 4.68, 35.37], [1.59, 6.1, 34.78], [3.43, 5.9, 34.59], [4.56, 0.98, 34.05], [3.26, 2.78, 33.9], [0.45, 2.54, 33.6], [4.8, 4.38, 33.33], [0.56, 6.33, 33.24], [3.37, 0.68, 32.16], [1.98, 2.61, 31.93], [3.28, 4.43, 31.69], [0.47, 4.3, 31.21], [1.82, 6.12, 31.35], [0.58, 1.01, 30.82], [4.42, 0.79, 30.58], [3.48, 2.32, 29.97], [4.49, 4.34, 29.79], [3.48, 6.33, 29.74]], "relaxed_positions_A": [[2.81, 0.49, 6.64], [4.14, 5.73, 7.07], [1.48, 5.73, 7.07], [5.62, 2.13, 6.89], [2.81, 4.11, 7.77], [5.63, 6.27, 8.6], [1.43, 4.5, 9.53], [4.2, 4.5, 9.53], [2.81, 1.05, 9.52], [5.63, 2.87, 10.26], [2.81, 5.06, 11.31], [4.22, 3.37, 12.09], [1.41, 3.37, 12.09], [0.0, 6.84, 12.09], [2.81, 1.68, 12.88], [0.0, 3.92, 13.88], [1.41, 2.23, 14.67], [4.22, 2.23, 14.67], [2.81, 5.7, 14.67], [5.63, 0.54, 15.45], [2.81, 2.78, 16.45], [4.22, 1.09, 17.24], [1.41, 1.09, 17.24], [0.0, 4.56, 17.24], [2.81, 6.34, 18.03], [0.0, 1.64, 19.02], [1.41, 6.89, 19.81], [4.22, 6.89, 19.81], [2.81, 3.42, 19.81], [5.63, 5.2, 20.6], [2.81, 0.5, 21.6], [4.22, 5.75, 22.38], [1.41, 5.75, 22.38], [0.0, 2.28, 22.38], [2.8, 4.08, 23.13], [5.6, 6.34, 24.19], [1.39, 4.6, 24.96], [4.19, 4.62, 24.96], [2.84, 1.12, 24.87], [5.58, 3.0, 25.9], [2.73, 5.16, 26.66], [4.16, 3.52, 27.58], [1.45, 3.46, 27.53], [0.07, 6.87, 27.54], [2.74, 1.72, 27.94], [0.72, 3.79, 49.37], [1.53, 5.77, 49.06], [0.61, 0.73, 49.1], [1.48, 2.28, 48.6], [3.28, 2.16, 48.3], [4.57, 3.9, 47.73], [3.26, 5.77, 47.83], [0.4, 5.59, 47.26], [4.76, 0.53, 47.17], [0.48, 2.43, 46.94], [3.36, 3.74, 45.82], [1.98, 5.7, 45.66], [3.25, 0.6, 45.46], [0.43, 0.36, 45.16], [1.72, 2.16, 45.06], [0.61, 4.17, 44.45], [4.4, 3.97, 44.3], [3.36, 5.4, 43.69], [4.55, 0.38, 43.57], [3.66, 2.64, 43.21], [0.85, 2.03, 42.72], [1.74, 4.29, 42.36], [0.54, 6.22, 42.24], [1.59, 0.71, 41.63], [3.43, 0.5, 41.47], [4.55, 2.5, 40.92], [3.26, 4.32, 40.76], [0.45, 4.04, 40.53], [4.81, 5.92, 40.22], [0.56, 0.96, 40.07], [3.38, 2.18, 38.99], [2.0, 4.16, 38.84], [3.27, 6.03, 38.54], [0.45, 5.75, 38.31], [1.74, 0.63, 38.14], [0.62, 2.63, 37.59], [4.4, 2.42, 37.43], [3.36, 3.85, 36.82], [4.55, 5.78, 36.7], [3.66, 1.09, 36.35], [0.85, 0.49, 35.85], [1.74, 2.74, 35.49], [0.54, 4.67, 35.37], [1.59, 6.1, 34.78], [3.43, 5.9, 34.61], [4.56, 0.97, 34.06], [3.25, 2.77, 33.91], [0.45, 2.54, 33.62], [4.79, 4.38, 33.34], [0.56, 6.33, 33.24], [3.36, 0.67, 32.17], [1.97, 2.6, 31.94], [3.27, 4.43, 31.7], [0.47, 4.29, 31.23], [1.81, 6.12, 31.35], [0.56, 1.02, 30.85], [4.4, 0.78, 30.59], [3.47, 2.32, 30.0], [4.48, 4.32, 29.8], [3.47, 6.32, 29.75]], "largest_force_eV_per_A": 0.059}, "notes_on_the_results": {"warnings": ["Spin–orbit coupling may close or invert Bi₂O₂Te's gap, so its edges may be out by a few tenths of an eV.", "The comparison with measurements had no search of the whole zone, and took every spin–orbit shift from r²SCAN, so it doesn't test how the edges of Bi₂O₂Te are found here."]}, "run_times": ["structure search with the learned potential PET-MAD and D3 (105 atoms): 351 s on 16 vCPUs (AMD EPYC).", "r²SCAN+rVV10 potentials and edges of a bulk crystal in our DFT code, 2 runs (5 to 20 atoms): 5 to 9 s each on 16 vCPUs (AMD EPYC, Intel Xeon).", "HSE06 band edges of a bulk crystal in our DFT code (5 atoms): 6 s on 16 vCPUs (AMD EPYC).", "HSE06 band edges of a bulk crystal in our DFT code (20 atoms): 7 s on 60 vCPUs (AMD EPYC).", "r²SCAN+rVV10 relaxation of a slab in our DFT code, 3 runs (45 to 105 atoms): 48 to 134 s each on 16 vCPUs (AMD EPYC).", "r²SCAN+rVV10 single point of a slab in our DFT code, 3 runs (45 to 105 atoms): 36 to 194 s each on 16 vCPUs (AMD EPYC, Intel Xeon).", "HSE06 band edges of Bi₂O₂Te, at listed points and over the zone, in our DFT code (5 atoms): 12 s on 16 vCPUs (AMD EPYC).", "HSE06 band edges of Bi₂O₂Te over the zone, without and with spin–orbit coupling, each started from r²SCAN, in our DFT code (5 atoms): 234 s on 16 vCPUs (Intel Xeon).", "HSE06 band edges of Y₃GaO₆, at listed points and over the zone, in our DFT code (20 atoms): 13 s on 16 vCPUs (AMD EPYC)."]}